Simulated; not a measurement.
{"material": "P4/mmm FePt(101) on C2/c ZnSiO₃(100)", "family": "metals on semiconductors and insulators", "design": {"substrate": "ZnSiO3", "film": "FePt", "fit": 1}, "method": "One abrupt interface between two stoichiometric slabs in vacuum, at 0 K, with the film strained to the substrate. Indices are on the axes of each space group's standard setting. Each crystal was relaxed beforehand in r²SCAN+rVV10 in VASP. The learned potential PET-MAD ranked its faces and endings, and with D3 chose the arrangement, and but for magnetic metals and some other magnets set the film's thinning and inner displacements and each slab's far face, which DFT holds as they are. r²SCAN+rVV10 in our DFT code (PAW, 480 eV, dipole correction) relaxed up to 6 Å on each side of the interface, and the same atoms of each slab alone, for up to three pairs of endings. The values are those of the pair with the highest work of separation less the cost of its two cuts, which is the potential's less what the bare slabs gain in DFT. Band edges are those of the unstrained bulk crystals in HSE06, plus any spin–orbit shift from r²SCAN in VASP, lined up by the atoms' potentials in each slab's middle, and followed to the interface along any field there.", "check_against_measurements": {"summary": "The barriers were compared with published measurements on 249 pairs, whatever face was measured and with a pair's two barriers related by its measured gap, and were 0.45 eV off for electrons and 0.53 for holes (root mean square), with the largest misses on wide gaps. Their differences between two substrates under one metal beat predicting none, though for electrons only narrowly without the gaps of over 5 eV, but those between two metals on one substrate didn't: they were 0.44 eV off against 0.38, though 70% of those measured at 0.2 eV or more had the right sign. The works were compared with those of 62 pairs, mostly from liquid drops on ceramics or glass and then raised by 28% (the median by which the solid metals' calculated surface energies exceed their liquids' measured surface tensions), and were 0.76 J/m² too high on average, most of all on nitrides, SiC and diamond, and their differences were worse than predicting none (1.04 against 0.54 J/m²). The dipole is unchecked. Where two metals' barriers were calculated to differ by 0.65 eV or more, the measured difference was typically a third of that, so a ranking of metals is the calculation's, and may not hold in real contacts. The 25 electron barriers that were calculated at 0.6 eV or less, with 1.5 eV or more for holes, were 0.5 eV too low on average. About a fifth of the library was added after this comparison: most of its magnets, ordered alloys and semimetals, every crystal of over 24 atoms, and those with Pr, Nd or a noble gas. Eleven electron barriers with those metals, seven of them Cr's, were then 0.77 eV off, or 0.43 without Cr on BN, which was 2.2 eV too low. Three more were stopped unfinished.", "properties": {"electron barrier": {"bar": "missed, with an error in a change of substrate of 0.63 eV, against a bar of 0.40 and 1.31 for predicting no change", "least_change_taken_as_resolved": "0.65 eV"}, "hole barrier": {"bar": "missed, with an error in a change of substrate of 0.80 eV, against a bar of 0.40 and 1.71 for predicting no change", "least_change_taken_as_resolved": "0.8 eV"}}, "failed": {"a barrier's change between two metals on one substrate": "an error of 0.44 eV, against a bar of 0.40 and 0.38 for predicting no change", "work of separation": "an error in a change of 1.04 J/m², against a bar of 0.45 and 0.54 for predicting no change"}}, "known_limit": "Against measurements of liquid metals on crystals with a gap, this method's works of separation did worse than predicting no change. They are those of ideal, clean faces, and can be many times the measured ones, above all on diamond, SiC and nitrides.", "warnings": ["Nothing tests how far the two crystals would react in time, or whether this interface could be grown. Other faces, endings or oxygen contents can give very different values."], "caution": "Some of these results are doubtful; see the notes after them.", "substrate": {"formula": "ZnSiO3", "space_group": "C2/c", "lattice_lengths_A": [9.714, 9.108, 5.284], "face": "(100)", "cells_in_the_ending": 1, "outer_planes_before_relaxing": "Zn₂, O₆ at 1.2 Å, Si₂ at 1.8 Å, Si₂ at 2.8 Å (the cut goes through a plane of Zn₄, and leaves it partly filled, with Zn₂)", "on_the_relaxed_bare_face": "each element's outermost atom lies at a depth of 0.0 Å for Zn, 0.3 Å for O and 0.9 Å for Si", "hse06_gap_eV": 5.55, "r2scan_rvv10_gap_without_spin_orbit_coupling_eV": 4.15, "spin_orbit_coupling_included": true, "bare_ionisation_energy_eV": 7.51, "bare_electron_affinity_eV": 1.96}, "film": {"formula": "FePt", "space_group": "P4/mmm", "lattice_lengths_A": [2.727, 2.727, 3.709], "face": "(101)", "cells_in_the_ending": 1, "outer_planes_before_relaxing": "FePt, FePt at 2.2 Å", "on_the_relaxed_bare_face": "each element's outermost atom lies at a depth of 0.0 Å for Fe and 0.2 Å for Pt", "note": "The lattice lengths are the unstrained crystal's, and the bare levels the strained film's.", "bare_work_function_eV": 4.91}, "fit": "4 cells of FePt(101) on 1 of ZnSiO₃(100), with [010] along [001], in 48.1 Å² and 128 atoms; the film is strained by −1.1% and −3.1% in the plane and +2.3% along its normal", "values": {"electron_barrier_eV": 1.91, "hole_barrier_eV": 3.64, "work_of_separation_J_per_m2": 1.69, "shortest_distance_across_A": 2.01, "interface_dipole_eV": 1.04}, "standard_errors": {}, "definitions": {"electron_barrier_eV": "The substrate's conduction edge less the Fermi level.", "hole_barrier_eV": "The Fermi level less the substrate's valence edge.", "work_of_separation_J_per_m2": "The energy to part the interface into two relaxed slabs, with the film still strained.", "shortest_distance_across_A": "The shortest distance between an atom of the substrate and one of the film.", "interface_dipole_eV": "How far joining raises the film's levels against the substrate's, from where a common vacuum level puts them."}, "search": ["the learned potential PET-MAD, with D3's dispersion, relaxed 32 placings, and has a work of separation of 1.43 J/m² for this one", "ZnSiO₃ ends, before relaxing and in one cell of its face, in Zn₂, O₆ at 1.2 Å, Si₂ at 1.8 Å, Si₂ at 2.8 Å (the cut goes through a plane of Zn₄, and leaves it partly filled, with Zn₂)", "FePt ends, before relaxing and in one cell of its face, in FePt, FePt at 2.2 Å", "FePt's (101) is (111) on the fcc-like axes that are often used for it", "the potential has no spin, and was given Cr in place of Fe", "in the search, ferromagnetic FePt kept its bulk's structure throughout"], "other_endings": [], "bonding": "shortest distance across 2.01 Å (Fe–O, the film's atom first); contacts within 1.17 times their covalent radii and 0.7 Å of both atoms' shortest: Fe–O 4.2 per nm² at 2.01 Å, Pt–Zn 4.2 per nm² at 2.48 Å, Fe–Zn 8.3 per nm² at 2.63–2.95 Å", "structure": {"cell_A": [[5.284, 0.0, 0.0], [0.0, 9.108, 0.0], [0.0, 0.0, 44.8]], "symbols": "Zn Zn O O O O O O Si Si Si Si O O O O O O Zn Zn Zn Zn O O O O O O Si Si Si Si O O O O O O Zn Zn Zn Zn O O O O O O Si Si Si Si O O O O O O Zn Zn Zn Zn O O O O O O Si Si Si Si O O O O O O Zn Zn Fe Pt Fe Pt Fe Pt Fe Pt Fe Pt Fe Pt Fe Pt Fe Pt Fe Pt Fe Pt Fe Pt Fe Pt Fe Pt Fe Pt Fe Pt Fe Pt Fe Pt Fe Pt Fe Pt Fe Pt Fe Pt Fe Pt Fe Pt Fe Pt", "substrate_atoms": 80, "positions_from_the_learned_potential_A": [[5.17, 0.92, 7.23], [0.04, 6.56, 7.56], [0.85, 2.44, 7.56], [3.46, 6.56, 7.52], [3.38, 0.82, 7.71], [0.7, 8.33, 7.76], [4.05, 4.09, 7.85], [1.33, 5.0, 7.81], [0.3, 3.71, 8.29], [2.95, 5.25, 8.26], [3.31, 0.79, 9.29], [0.71, 8.4, 9.4], [4.83, 0.36, 9.85], [2.2, 8.81, 9.87], [0.36, 3.78, 9.93], [2.96, 5.3, 9.9], [2.93, 2.17, 10.05], [0.28, 6.93, 9.96], [1.37, 5.46, 11.1], [4.0, 3.56, 11.06], [1.35, 2.39, 11.06], [3.98, 6.66, 11.03], [2.46, 6.9, 12.18], [5.1, 2.2, 12.18], [4.99, 5.33, 12.19], [2.35, 3.78, 12.19], [0.68, 8.85, 12.36], [3.32, 0.26, 12.36], [2.15, 8.33, 12.86], [4.79, 0.77, 12.86], [4.99, 5.33, 13.83], [2.35, 3.78, 13.83], [1.17, 4.81, 14.32], [3.81, 4.3, 14.32], [2.14, 8.34, 14.49], [4.78, 0.77, 14.49], [4.68, 6.76, 14.51], [2.04, 2.35, 14.51], [3.12, 0.95, 15.61], [0.48, 8.16, 15.61], [3.12, 6.95, 15.61], [0.48, 2.15, 15.61], [4.2, 2.35, 16.71], [1.56, 6.76, 16.71], [1.45, 0.77, 16.73], [4.09, 8.34, 16.73], [2.42, 4.3, 16.9], [5.07, 4.81, 16.9], [3.89, 3.78, 17.39], [1.25, 5.33, 17.39], [1.45, 0.77, 18.36], [4.09, 8.33, 18.36], [2.91, 0.26, 18.85], [0.27, 8.85, 18.85], [3.9, 3.85, 19.04], [1.25, 5.26, 19.04], [1.15, 2.22, 19.0], [3.79, 6.89, 19.01], [4.83, 5.51, 20.14], [2.19, 3.6, 20.14], [4.92, 2.45, 20.12], [2.27, 6.65, 20.13], [0.67, 6.89, 21.1], [3.31, 2.22, 21.09], [3.27, 5.52, 21.47], [0.64, 3.57, 21.48], [4.13, 8.81, 21.24], [1.49, 0.29, 21.23], [0.33, 8.33, 21.7], [2.97, 0.78, 21.7], [3.26, 5.36, 23.11], [0.63, 3.73, 23.11], [4.73, 4.78, 23.5], [2.09, 4.3, 23.51], [0.4, 8.33, 23.31], [3.03, 0.8, 23.3], [3.05, 6.65, 24.09], [0.42, 2.45, 24.11], [2.21, 8.35, 24.13], [4.83, 0.77, 24.14], [2.7, 7.95, 37.57], [4.02, 1.12, 37.57], [2.7, 0.44, 35.32], [4.02, 7.27, 35.32], [2.7, 2.04, 33.07], [4.02, 8.87, 33.07], [2.7, 8.19, 30.83], [4.02, 1.36, 30.83], [2.7, 0.68, 28.58], [4.02, 7.51, 28.58], [2.7, 6.83, 26.33], [4.02, 9.11, 26.33], [2.7, 3.39, 37.57], [4.02, 5.67, 37.57], [2.7, 4.99, 35.32], [4.02, 2.72, 35.32], [2.7, 6.59, 33.07], [4.02, 4.31, 33.07], [2.7, 3.63, 30.83], [4.02, 5.91, 30.83], [2.7, 5.23, 28.58], [4.02, 2.96, 28.58], [2.7, 2.28, 26.33], [4.02, 4.55, 26.33], [0.06, 7.95, 37.57], [1.38, 1.12, 37.57], [0.06, 0.44, 35.32], [1.38, 7.27, 35.32], [0.06, 2.04, 33.07], [1.38, 8.87, 33.07], [0.06, 8.19, 30.83], [1.38, 1.36, 30.83], [0.06, 0.68, 28.58], [1.38, 7.51, 28.58], [0.06, 6.83, 26.33], [1.38, 9.11, 26.33], [0.06, 3.39, 37.57], [1.38, 5.67, 37.57], [0.06, 4.99, 35.32], [1.38, 2.72, 35.32], [0.06, 6.59, 33.07], [1.38, 4.31, 33.07], [0.06, 3.63, 30.83], [1.38, 5.91, 30.83], [0.06, 5.23, 28.58], [1.38, 2.96, 28.58], [0.06, 2.28, 26.33], [1.38, 4.55, 26.33]], "relaxed_positions_A": [[5.17, 0.92, 7.23], [0.04, 6.56, 7.56], [0.85, 2.44, 7.56], [3.46, 6.56, 7.52], [3.38, 0.82, 7.71], [0.7, 8.33, 7.76], [4.05, 4.09, 7.85], [1.33, 5.0, 7.81], [0.3, 3.71, 8.29], [2.95, 5.25, 8.26], [3.31, 0.79, 9.29], [0.71, 8.4, 9.4], [4.83, 0.36, 9.85], [2.2, 8.81, 9.87], [0.36, 3.78, 9.93], [2.96, 5.3, 9.9], [2.93, 2.17, 10.05], [0.28, 6.93, 9.96], [1.37, 5.46, 11.1], [4.0, 3.56, 11.06], [1.35, 2.39, 11.06], [3.98, 6.66, 11.03], [2.46, 6.9, 12.18], [5.1, 2.2, 12.18], [4.99, 5.33, 12.19], [2.35, 3.78, 12.19], [0.68, 8.85, 12.36], [3.32, 0.26, 12.36], [2.15, 8.33, 12.86], [4.79, 0.77, 12.86], [4.99, 5.33, 13.83], [2.35, 3.78, 13.83], [1.17, 4.81, 14.32], [3.81, 4.3, 14.32], [2.14, 8.34, 14.49], [4.78, 0.77, 14.49], [4.68, 6.76, 14.51], [2.04, 2.35, 14.51], [3.12, 0.95, 15.61], [0.48, 8.16, 15.61], [3.12, 6.95, 15.61], [0.48, 2.15, 15.61], [4.2, 2.35, 16.71], [1.56, 6.76, 16.71], [1.45, 0.77, 16.73], [4.09, 8.34, 16.73], [2.42, 4.3, 16.9], [5.07, 4.81, 16.9], [3.89, 3.78, 17.39], [1.25, 5.33, 17.39], [1.45, 0.77, 18.36], [4.09, 8.33, 18.36], [2.91, 0.26, 18.85], [0.27, 8.85, 18.85], [3.9, 3.83, 19.03], [1.25, 5.28, 19.03], [1.15, 2.22, 19.0], [3.79, 6.89, 19.0], [4.85, 5.51, 20.14], [2.22, 3.59, 20.15], [4.92, 2.44, 20.14], [2.27, 6.67, 20.14], [0.68, 6.91, 21.13], [3.32, 2.19, 21.12], [3.27, 5.48, 21.41], [0.64, 3.62, 21.41], [4.08, 8.79, 21.27], [1.44, 0.32, 21.27], [0.29, 8.34, 21.75], [2.93, 0.77, 21.75], [3.29, 5.36, 23.05], [0.65, 3.75, 23.05], [4.74, 4.76, 23.47], [2.1, 4.34, 23.47], [0.32, 8.34, 23.36], [2.97, 0.77, 23.36], [3.1, 6.71, 23.94], [0.45, 2.4, 23.95], [2.04, 8.38, 24.25], [4.68, 0.72, 24.25], [3.24, 7.5, 37.57], [4.56, 0.67, 37.57], [3.24, -0.01, 35.33], [4.56, 6.82, 35.33], [3.24, 1.59, 33.08], [4.56, 8.42, 33.08], [3.24, 7.66, 30.84], [4.56, 0.87, 30.89], [3.23, 0.04, 28.83], [4.55, 6.91, 28.5], [3.26, 6.77, 25.94], [4.54, 9.05, 26.6], [3.24, 2.94, 37.57], [4.56, 5.22, 37.57], [3.24, 4.54, 35.33], [4.56, 2.27, 35.33], [3.24, 6.14, 33.08], [4.56, 3.86, 33.08], [3.24, 3.11, 30.79], [4.56, 5.41, 30.87], [3.24, 4.58, 28.76], [4.57, 2.31, 28.48], [3.25, 2.25, 26.28], [4.56, 4.55, 26.56], [0.59, 7.5, 37.57], [1.91, 0.67, 37.57], [0.59, -0.01, 35.33], [1.91, 6.82, 35.33], [0.59, 1.59, 33.08], [1.91, 8.42, 33.08], [0.6, 7.65, 30.81], [1.91, 0.87, 30.89], [0.59, 0.03, 28.82], [1.93, 6.89, 28.49], [0.6, 6.81, 26.29], [1.9, 9.16, 26.6], [0.59, 2.94, 37.57], [1.91, 5.22, 37.57], [0.59, 4.54, 35.33], [1.91, 2.27, 35.33], [0.59, 6.14, 33.08], [1.91, 3.86, 33.08], [0.59, 3.12, 30.81], [1.92, 5.41, 30.87], [0.6, 4.59, 28.76], [1.91, 2.31, 28.48], [0.62, 2.32, 25.95], [1.93, 4.54, 26.56]], "largest_force_eV_per_A": 0.054}, "notes_on_the_results": {"warnings": ["ZnSiO₃'s bare levels, and so the dipole, are those of its partly filled plane, and may be far from a real surface's. So may the line-up, where the crystals hardly bond.", "The joined cell has rearranged, moving an atom of Zn in ZnSiO₃ by 2.0 Å, and another search could end elsewhere.", "Alone, the slab of ZnSiO₃ has rearranged, moving an atom of Zn by 1.9 Å, much as in the joined cell. Its bare levels are that slab's, and the work is measured against it."]}, "run_times": ["structure search with the learned potential PET-MAD and D3 (128 atoms): 577 s on 16 vCPUs (AMD EPYC).", "r²SCAN+rVV10 potentials and edges of a bulk crystal in our DFT code (20 atoms): 7 s on 16 vCPUs (AMD EPYC).", "HSE06 band edges of a bulk crystal in our DFT code (20 atoms): 13 s on 16 vCPUs (AMD EPYC).", "r²SCAN+rVV10 relaxation of a slab in our DFT code, 4 runs (48 to 128 atoms): 77 to 3,202 s each on 16 vCPUs (Intel Xeon).", "r²SCAN+rVV10 single point of a slab in our DFT code (128 atoms): 315 s on 60 vCPUs (Intel Xeon).", "r²SCAN+rVV10 single point of a slab in our DFT code, 2 runs (48 to 80 atoms): 82 to 114 s each on 16 vCPUs (Intel Xeon)."]}